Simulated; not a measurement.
{"material": "Fd-3m C(110) on I-42d AgAlTe₂(110)", "family": "junctions of semiconductors and insulators", "design": {"substrate": "AgAlTe2", "film": "C", "fit": 1}, "method": "One abrupt interface between two stoichiometric slabs in vacuum, at 0 K, with the film strained to the substrate. Indices are on the axes of each space group's standard setting. Each crystal was relaxed beforehand in r²SCAN+rVV10 in VASP. The learned potential PET-MAD ranked its faces and endings, and with D3 chose the arrangement, and but for magnetic metals and some other magnets set the film's thinning and inner displacements and each slab's far face, which DFT holds as they are. r²SCAN+rVV10 in our DFT code (PAW, 480 eV, dipole correction) relaxed up to 6 Å on each side of the interface, and the same atoms of each slab alone, for up to three pairs of endings. The values are those of the pair with the highest work of separation less the cost of its two cuts, which is the potential's less what the bare slabs gain in DFT. A bare slab of diamond, Si, Ge or SiC is then run again, as a single point, from alternating spins on its atoms that lack a fourth neighbour. If that lowers it by over 0.02 J/m², the joined cell is run from the same start. A cell that spin lowers by over 0.005 J/m², and leaves with a force of over 0.3 eV/Å, is relaxed again with it, and each cell's lowest state counts. That is done for the first pair of endings, and for any other that trails it by less than the first's bare slabs gain plus 0.15 J/m², and their ranking then counts each joined cell's gain too. Band edges are those of the unstrained bulk crystals in HSE06, plus any spin–orbit shift, lined up by the atoms' potentials in each slab's middle, and followed to the interface along any field there. The spin–orbit shifts of AgAlTe₂ are from r²SCAN in VASP.", "check_against_measurements": {"summary": "The valence offsets were compared with published measurements on 103 pairs, whatever face was measured, and the conduction offsets on 40, many of them derived from measured gaps. They were 0.91 and 0.93 eV off (root mean square). Half of the valence offsets were within 0.38 eV, but 19 missed by over 1 eV, and the worst by 3.9 eV. Sorted afterwards, those with a face that is said to be made neutral by a partly filled plane, or with a warning of a field, did no better than predicting no change, and those with a gap of over 6 eV were about 1.2 eV off. The work and the dipole are unchecked. About a fifth of the library was added after this comparison: most of its magnets, ordered alloys and semimetals, every crystal of over 24 atoms, and those with Pr, Nd or a noble gas.", "properties": {"valence offset": {"bar": "missed, with a mean error in a change of 0.92 eV, against a bar of 0.35 and 1.76 for predicting no change", "least_change_taken_as_resolved": "0.95 eV"}, "conduction offset": {"bar": "missed, with a mean error in a change of 0.70 eV, against a bar of 0.35 and 1.42 for predicting no change", "least_change_taken_as_resolved": "0.95 eV"}}}, "known_limit": "Our DFT code often warns that a k-mesh, which is shifted off Γ, lacks the crystal's symmetry. For 107 bulk crystals with that warning, the HSE06 gaps were within 0.1 eV of VASP's. Its effect on the slabs is untested.", "warnings": ["Nothing tests how far the two crystals would react in time, or whether this interface could be grown. Other faces, endings or oxygen contents can give very different values."], "caution": "Some of these results are doubtful; see the notes after them.", "substrate": {"formula": "AgAlTe2", "space_group": "I-42d", "lattice_lengths_A": [6.338, 6.338, 12.03], "face": "(110)", "cells_in_the_ending": 1, "outer_planes_before_relaxing": "AgAlTe₂, AgAlTe₂ at 2.3 Å", "on_the_relaxed_bare_face": "each element's outermost atom lies at a depth of 0.0 Å for Te, 1.3 Å for Al and 1.3 Å for Ag", "hse06_gap_eV": 1.96, "r2scan_rvv10_gap_without_spin_orbit_coupling_eV": 1.71, "spin_orbit_coupling_included": true, "bare_ionisation_energy_eV": 5.51, "bare_electron_affinity_eV": 3.55}, "film": {"formula": "C", "space_group": "Fd-3m", "lattice_lengths_A": [3.559, 3.559, 3.559], "face": "(110)", "cells_in_the_ending": 1, "outer_planes_before_relaxing": "C₂, C₂ at 1.3 Å, C₂ at 2.5 Å", "note": "The lattice lengths are the unstrained crystal's, and the bare levels the strained film's.", "hse06_gap_eV": 5.3, "r2scan_rvv10_gap_without_spin_orbit_coupling_eV": 4.34, "spin_orbit_coupling_included": false, "bare_ionisation_energy_eV": 6.69, "bare_electron_affinity_eV": 1.39}, "fit": "6 cells of C(110) on 1 of AgAlTe₂(110), with [1-10] along [1-11], in 53.9 Å² and 180 atoms; the film is strained by +2.8% and −2.4% in the plane and +0.1% along its normal", "values": {"valence_offset_eV": -0.62, "conduction_offset_eV": 2.72, "work_of_separation_J_per_m2": 1.38, "shortest_distance_across_A": 2.02, "interface_dipole_eV": 0.56, "alignment": "straddling (type I), with the lower conduction edge in AgAlTe₂ and the higher valence edge in AgAlTe₂"}, "standard_errors": {}, "definitions": {"valence_offset_eV": "The film's valence edge less the substrate's.", "conduction_offset_eV": "The film's conduction edge less the substrate's.", "work_of_separation_J_per_m2": "The energy to part the interface into two relaxed slabs, with the film still strained.", "shortest_distance_across_A": "The shortest distance between an atom of the substrate and one of the film.", "interface_dipole_eV": "How far joining raises the film's levels against the substrate's, from where a common vacuum level puts them."}, "search": ["the learned potential PET-MAD, with D3's dispersion, relaxed 32 placings, and has a work of separation of 1.66 J/m² for this one", "AgAlTe₂ ends, before relaxing and in one cell of its face, in AgAlTe₂, AgAlTe₂ at 2.3 Å", "C ends, before relaxing and in one cell of its face, in C₂, C₂ at 1.3 Å, C₂ at 2.5 Å", "the far face of C, away from the interface, is capped with hydrogen, which the count of atoms includes"], "other_endings": [], "bonding": "shortest distance across 2.02 Å (C–Al, the film's atom first); contacts within 1.17 times their covalent radii and 0.7 Å of both atoms' shortest: C–Al 5.6 per nm² at 2.02–2.10 Å, C–Ag 3.7 per nm² at 2.15–2.44 Å, C–Te 5.6 per nm² at 2.19–2.41 Å", "structure": {"cell_A": [[7.501, 0.0, 0.0], [-2.146, 7.187, 0.0], [0.0, 0.0, 48.0]], "symbols": "Te Ag Al Te Te Ag Al Te Te Ag Al Te Te Ag Al Te Te Ag Al Te Te Ag Al Te Te Ag Al Te Te Ag Al Te Te Ag Al Te C C C C C C C C C C C C C C C C C C C C C C H H C C C C C C C C C C C C C C C C C C C C C C H H C C C C C C C C C C C C C C C C C C C C C C H H C C C C C C C C C C C C C C C C C C C C C C H H C C C C C C C C C C C C C C C C C C C C C C H H C C C C C C C C C C C C C C C C C C C C C C H H", "substrate_atoms": 36, "positions_from_the_learned_potential_A": [[0.2, 2.84, 7.16], [7.16, 0.5, 8.43], [2.14, 3.8, 8.42], [2.62, 6.29, 7.8], [3.98, 2.7, 9.9], [-0.66, 3.46, 9.71], [3.73, 0.08, 9.98], [-0.85, 6.29, 10.13], [2.86, 6.36, 12.12], [2.68, 3.59, 12.21], [0.0, 0.0, 12.21], [0.08, 2.62, 12.3], [-0.99, 6.22, 14.36], [3.75, -0.0, 14.45], [-1.07, 3.59, 14.45], [3.94, 2.77, 14.54], [0.19, 2.77, 16.6], [0.0, 0.0, 16.69], [2.68, 3.59, 16.69], [2.76, 6.22, 16.78], [3.83, 2.62, 18.84], [-1.07, 3.59, 18.93], [3.75, -0.0, 18.93], [-0.89, 6.36, 19.02], [2.85, 6.4, 21.12], [2.56, 3.65, 21.07], [7.46, 0.05, 21.1], [0.03, 2.65, 21.31], [-0.88, 6.25, 23.15], [3.79, 0.25, 23.42], [6.39, 3.64, 23.46], [3.86, 3.0, 23.58], [0.28, 2.68, 25.46], [-1.57, 6.21, 25.74], [3.83, 2.75, 26.16], [2.53, 6.02, 25.79], [2.62, 3.86, 39.93], [3.89, 4.72, 39.93], [3.95, 5.64, 38.7], [2.74, 6.54, 38.7], [2.61, 3.84, 37.45], [3.9, 4.74, 37.45], [3.95, 5.64, 36.19], [2.74, 6.54, 36.19], [2.61, 3.84, 34.93], [3.9, 4.74, 34.93], [3.95, 5.64, 33.68], [2.74, 6.54, 33.68], [2.61, 3.84, 32.42], [3.9, 4.74, 32.42], [3.95, 5.64, 31.16], [2.74, 6.54, 31.16], [2.61, 3.84, 29.91], [3.89, 4.74, 29.92], [3.94, 5.67, 28.66], [2.73, 6.54, 28.67], [2.66, 3.82, 27.44], [3.87, 4.68, 27.54], [2.62, 3.27, 40.84], [3.88, 5.32, 40.84], [2.44, 0.27, 39.93], [3.71, 1.13, 39.93], [3.77, 2.05, 38.7], [2.56, 2.94, 38.7], [2.43, 0.25, 37.45], [3.72, 1.15, 37.45], [3.77, 2.05, 36.19], [2.56, 2.95, 36.19], [2.43, 0.25, 34.93], [3.72, 1.15, 34.93], [3.77, 2.05, 33.68], [2.56, 2.95, 33.68], [2.43, 0.25, 32.42], [3.72, 1.15, 32.42], [3.77, 2.05, 31.16], [2.56, 2.95, 31.16], [2.43, 0.24, 29.89], [3.73, 1.15, 29.91], [3.78, 2.05, 28.67], [2.56, 2.93, 28.67], [2.44, 0.37, 27.49], [3.71, 1.17, 27.4], [0.3, 6.86, 40.84], [3.71, 1.72, 40.84], [0.12, 3.86, 39.93], [1.39, 4.72, 39.93], [1.45, 5.64, 38.7], [0.24, 6.54, 38.7], [0.11, 3.84, 37.45], [1.4, 4.74, 37.45], [1.44, 5.64, 36.19], [0.24, 6.54, 36.19], [0.11, 3.84, 34.93], [1.4, 4.74, 34.93], [1.44, 5.64, 33.68], [0.24, 6.54, 33.68], [0.11, 3.84, 32.42], [1.4, 4.74, 32.42], [1.44, 5.64, 31.16], [0.24, 6.54, 31.16], [0.11, 3.85, 29.89], [1.4, 4.74, 29.9], [1.45, 5.64, 28.63], [0.25, 6.5, 28.6], [0.11, 3.94, 27.29], [1.46, 4.71, 27.41], [0.12, 3.27, 40.84], [1.38, 5.32, 40.84], [-0.06, 0.27, 39.93], [1.21, 1.13, 39.93], [1.27, 2.05, 38.7], [0.06, 2.94, 38.7], [-0.07, 0.25, 37.45], [1.22, 1.15, 37.45], [1.27, 2.05, 36.19], [0.06, 2.95, 36.19], [-0.07, 0.25, 34.93], [1.22, 1.15, 34.93], [1.27, 2.05, 33.68], [0.06, 2.95, 33.68], [-0.07, 0.25, 32.42], [1.22, 1.15, 32.42], [1.27, 2.05, 31.16], [0.06, 2.95, 31.16], [-0.07, 0.25, 29.9], [1.21, 1.15, 29.9], [1.26, 2.1, 28.62], [0.07, 2.97, 28.59], [-0.05, 0.28, 27.48], [1.22, 1.03, 27.56], [5.3, 6.86, 40.84], [1.21, 1.72, 40.84], [5.12, 3.86, 39.93], [-1.11, 4.72, 39.93], [-1.05, 5.64, 38.7], [5.24, 6.54, 38.7], [5.11, 3.84, 37.45], [-1.1, 4.74, 37.45], [-1.06, 5.64, 36.19], [5.24, 6.54, 36.19], [5.11, 3.84, 34.93], [-1.1, 4.74, 34.93], [-1.06, 5.64, 33.68], [5.24, 6.54, 33.68], [5.11, 3.84, 32.42], [-1.1, 4.74, 32.42], [-1.06, 5.64, 31.16], [5.24, 6.54, 31.16], [5.11, 3.84, 29.9], [-1.1, 4.74, 29.9], [-1.06, 5.63, 28.61], [5.24, 6.51, 28.66], [5.08, 3.9, 27.32], [-1.15, 4.74, 27.34], [5.12, 3.27, 40.84], [-1.12, 5.32, 40.84], [4.94, 0.27, 39.93], [6.21, 1.13, 39.93], [6.27, 2.05, 38.7], [5.06, 2.94, 38.7], [4.93, 0.25, 37.45], [6.22, 1.15, 37.45], [6.27, 2.05, 36.19], [5.06, 2.95, 36.19], [4.93, 0.25, 34.93], [6.22, 1.15, 34.93], [6.27, 2.05, 33.68], [5.06, 2.95, 33.68], [4.93, 0.25, 32.42], [6.22, 1.15, 32.42], [6.27, 2.05, 31.16], [5.06, 2.95, 31.16], [4.93, 0.25, 29.91], [6.22, 1.15, 29.9], [6.27, 2.08, 28.59], [5.06, 2.95, 28.64], [4.94, 0.29, 27.43], [6.24, 1.04, 27.48], [2.8, 6.86, 40.84], [6.21, 1.72, 40.84]], "relaxed_positions_A": [[0.2, 2.84, 7.16], [7.16, 0.5, 8.43], [2.14, 3.8, 8.42], [2.62, 6.29, 7.8], [3.98, 2.7, 9.9], [-0.66, 3.46, 9.71], [3.73, 0.08, 9.98], [-0.85, 6.29, 10.13], [2.86, 6.36, 12.12], [2.68, 3.59, 12.21], [0.0, 0.0, 12.21], [0.08, 2.62, 12.3], [-0.99, 6.22, 14.36], [3.75, 0.0, 14.45], [-1.07, 3.59, 14.45], [3.94, 2.77, 14.54], [0.19, 2.77, 16.6], [0.0, 0.0, 16.69], [2.68, 3.59, 16.69], [2.76, 6.22, 16.78], [3.83, 2.62, 18.84], [-1.07, 3.59, 18.93], [3.75, 0.0, 18.93], [-0.89, 6.36, 19.02], [2.92, 6.33, 21.06], [2.59, 3.54, 21.14], [7.48, 0.15, 21.09], [-0.01, 2.74, 21.34], [-0.81, 6.38, 23.11], [4.0, 0.1, 23.45], [6.43, 3.75, 23.62], [3.95, 2.86, 23.53], [0.31, 2.36, 25.33], [-1.42, 5.69, 25.6], [3.72, 2.36, 26.08], [2.59, 5.63, 25.71], [2.56, 3.48, 39.84], [3.83, 4.33, 39.84], [3.89, 5.25, 38.62], [2.68, 6.15, 38.62], [2.55, 3.45, 37.36], [3.84, 4.36, 37.36], [3.89, 5.25, 36.11], [2.68, 6.15, 36.11], [2.55, 3.46, 34.85], [3.84, 4.36, 34.85], [3.89, 5.25, 33.59], [2.68, 6.15, 33.59], [2.55, 3.46, 32.33], [3.84, 4.36, 32.33], [3.89, 5.25, 31.07], [2.68, 6.15, 31.07], [2.55, 3.45, 29.83], [3.84, 4.35, 29.83], [3.89, 5.27, 28.57], [2.68, 6.15, 28.58], [2.59, 3.43, 27.37], [3.82, 4.29, 27.45], [2.57, 2.88, 40.76], [3.83, 4.93, 40.76], [2.38, -0.12, 39.84], [3.66, 0.74, 39.84], [3.71, 1.66, 38.62], [2.5, 2.56, 38.62], [2.37, -0.14, 37.36], [3.67, 0.76, 37.36], [3.71, 1.66, 36.11], [2.5, 2.56, 36.11], [2.37, -0.14, 34.85], [3.67, 0.76, 34.85], [3.71, 1.66, 33.59], [2.5, 2.56, 33.59], [2.37, -0.14, 32.33], [3.67, 0.76, 32.33], [3.71, 1.66, 31.07], [2.5, 2.56, 31.07], [2.37, -0.14, 29.81], [3.67, 0.76, 29.82], [3.72, 1.66, 28.58], [2.5, 2.55, 28.59], [2.37, -0.04, 27.42], [3.65, 0.76, 27.3], [0.24, 6.47, 40.76], [3.65, 1.34, 40.76], [0.06, 3.48, 39.84], [1.33, 4.33, 39.84], [1.39, 5.25, 38.62], [0.18, 6.15, 38.62], [0.05, 3.45, 37.36], [1.34, 4.36, 37.36], [1.39, 5.25, 36.11], [0.18, 6.15, 36.11], [0.05, 3.46, 34.85], [1.34, 4.36, 34.85], [1.39, 5.25, 33.59], [0.18, 6.15, 33.59], [0.05, 3.46, 32.33], [1.34, 4.36, 32.33], [1.39, 5.25, 31.07], [0.18, 6.15, 31.07], [0.05, 3.46, 29.8], [1.34, 4.35, 29.82], [1.4, 5.25, 28.55], [0.18, 6.11, 28.52], [0.08, 3.54, 27.21], [1.4, 4.31, 27.34], [0.07, 2.88, 40.76], [1.33, 4.93, 40.76], [-0.12, -0.12, 39.84], [1.16, 0.74, 39.84], [1.21, 1.66, 38.62], [0.0, 2.56, 38.62], [-0.13, -0.14, 37.36], [1.17, 0.76, 37.36], [1.21, 1.66, 36.11], [0.0, 2.56, 36.11], [-0.13, -0.14, 34.85], [1.17, 0.76, 34.85], [1.21, 1.66, 33.59], [0.0, 2.56, 33.59], [-0.13, -0.14, 32.33], [1.17, 0.76, 32.33], [1.21, 1.66, 31.07], [0.0, 2.56, 31.07], [-0.12, -0.14, 29.82], [1.16, 0.76, 29.82], [1.22, 1.71, 28.54], [0.01, 2.59, 28.51], [-0.1, -0.09, 27.41], [1.15, 0.68, 27.44], [5.24, 6.47, 40.76], [1.15, 1.34, 40.76], [5.06, 3.48, 39.84], [-1.17, 4.33, 39.84], [-1.11, 5.25, 38.62], [5.18, 6.15, 38.62], [5.05, 3.45, 37.36], [-1.16, 4.36, 37.36], [-1.11, 5.25, 36.11], [5.18, 6.15, 36.11], [5.05, 3.46, 34.85], [-1.16, 4.36, 34.85], [-1.11, 5.25, 33.59], [5.18, 6.15, 33.59], [5.05, 3.46, 32.33], [-1.16, 4.36, 32.33], [-1.11, 5.25, 31.07], [5.18, 6.15, 31.07], [5.05, 3.46, 29.81], [-1.16, 4.35, 29.81], [-1.11, 5.22, 28.53], [5.18, 6.11, 28.56], [5.03, 3.5, 27.25], [-1.2, 4.33, 27.25], [5.07, 2.88, 40.76], [-1.17, 4.93, 40.76], [4.88, -0.12, 39.84], [6.16, 0.74, 39.84], [6.21, 1.66, 38.62], [5.0, 2.56, 38.62], [4.87, -0.14, 37.36], [6.17, 0.76, 37.36], [6.21, 1.66, 36.11], [5.0, 2.56, 36.11], [4.87, -0.14, 34.85], [6.17, 0.76, 34.85], [6.21, 1.66, 33.59], [5.0, 2.56, 33.59], [4.87, -0.14, 32.33], [6.17, 0.76, 32.33], [6.21, 1.66, 31.07], [5.0, 2.56, 31.07], [4.87, -0.13, 29.83], [6.17, 0.77, 29.81], [6.22, 1.7, 28.5], [4.99, 2.56, 28.55], [4.88, -0.12, 27.35], [6.18, 0.65, 27.41], [2.74, 6.47, 40.76], [6.15, 1.34, 40.76]], "largest_force_eV_per_A": 0.114}, "spins_of_the_dangling_bonds": ["from a start with alternating spins, and in our DFT code's spheres, the 12 atoms with dangling bonds on C's joining face keep 0.24 µB, of both signs, when it's bare, and 0.00 to 0.20 µB, of both signs, in the joined cell", "spin on the dangling bonds of its joining face lowers C's bare slab by 0.26 J/m², once it's relaxed again", "starting the dangling bonds with spin lowers the joined cell by 0.02 J/m², once it's relaxed again"], "notes_on_the_results": {"warnings": ["Alone, the slab of C has states deep in its gap, as a face that isn't fully reconstructed does. Its bare levels, the dipole and the work may therefore be far from a real surface's, and so may the line-up where the crystals hardly bond.", "The joined cell has rearranged, moving an atom of Al in AgAlTe₂ by 1.7 Å, and another search could end elsewhere.", "The crystals have begun to react or mix, and the values include that. These atoms have lost at least half of their shortest bonds to their own crystal, and are bonded to the other: 1 Te of AgAlTe₂ (from Al to C), 1 Al of AgAlTe₂ (from Te to C) and 1 Te of AgAlTe₂ (from Ag to C).", "The dangling bonds' spins were started only in the collinear ways that the method names, on structures that were found without them. r²SCAN often favours magnetism too much, and the real face may have none."]}, "run_times": ["structure search with the learned potential PET-MAD and D3 (180 atoms): 789 s on 16 vCPUs (AMD EPYC).", "r²SCAN+rVV10 potentials and edges of a bulk crystal in our DFT code, 2 runs (2 to 8 atoms): 5 to 7 s each on 16 vCPUs (AMD EPYC).", "HSE06 band edges of a bulk crystal in our DFT code, 2 runs (2 to 8 atoms): 4 to 17 s each on 16 vCPUs (AMD EPYC).", "r²SCAN+rVV10 relaxation of a slab in our DFT code, 4 runs (36 to 180 atoms): 92 to 1,530 s each on 16 vCPUs (AMD EPYC, Intel Xeon).", "r²SCAN+rVV10 single point of a slab in our DFT code, 3 runs (36 to 180 atoms): 24 to 157 s each on 16 vCPUs (AMD EPYC, Intel Xeon).", "r²SCAN+rVV10 single point of a slab, from further starts of its spins, in our DFT code, 4 runs (144 to 180 atoms): 79 to 622 s each on 16 vCPUs (AMD EPYC, Intel Xeon).", "r²SCAN+rVV10 relaxation of a slab, from further starts of its spins, in our DFT code, 3 runs (144 to 180 atoms): 250 to 1,844 s each on 16 vCPUs (AMD EPYC, Intel Xeon).", "HSE06 band edges of AgAlTe₂, at listed points and over the zone, in our DFT code (8 atoms): 18 s on 16 vCPUs (AMD EPYC).", "HSE06 band edges of C, at listed points and over the zone, in our DFT code (2 atoms): 6 s on 16 vCPUs (AMD EPYC)."]}